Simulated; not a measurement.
{"material": "Pnma Ni₂Si(100) on I4/mmm Ca₂ZnN₂(001)", "family": "metals on semiconductors and insulators", "design": {"substrate": "Ca2ZnN2", "film": "Ni2Si", "fit": 1}, "method": "One abrupt interface between two stoichiometric slabs in vacuum, at 0 K, with the film strained to the substrate. Indices are on the axes of each space group's standard setting. Each crystal was relaxed beforehand in r²SCAN+rVV10 in VASP. The learned potential PET-MAD ranked its faces and endings, and with D3 chose the arrangement, and but for magnetic metals and some other magnets set the film's thinning and inner displacements and each slab's far face, which DFT holds as they are. r²SCAN+rVV10 in our DFT code (PAW, 480 eV, dipole correction) relaxed up to 6 Å on each side of the interface, and the same atoms of each slab alone, for up to three pairs of endings. The values are those of the pair with the highest work of separation less the cost of its two cuts, which is the potential's less what the bare slabs gain in DFT. Band edges are those of the unstrained bulk crystals in HSE06, plus any spin–orbit shift from r²SCAN in VASP, lined up by the atoms' potentials in each slab's middle, and followed to the interface along any field there.", "check_against_measurements": {"summary": "The barriers were compared with published measurements on 249 pairs, whatever face was measured and with a pair's two barriers related by its measured gap, and were 0.45 eV off for electrons and 0.53 for holes (root mean square), with the largest misses on wide gaps. Their differences between two substrates under one metal beat predicting none, though for electrons only narrowly without the gaps of over 5 eV, but those between two metals on one substrate didn't: they were 0.44 eV off against 0.38, though 70% of those measured at 0.2 eV or more had the right sign. The works were compared with those of 62 pairs, mostly from liquid drops on ceramics or glass and then raised by 28% (the median by which the solid metals' calculated surface energies exceed their liquids' measured surface tensions), and were 0.76 J/m² too high on average, most of all on nitrides, SiC and diamond, and their differences were worse than predicting none (1.04 against 0.54 J/m²). The dipole is unchecked. Where two metals' barriers were calculated to differ by 0.65 eV or more, the measured difference was typically a third of that, so a ranking of metals is the calculation's, and may not hold in real contacts. The 25 electron barriers that were calculated at 0.6 eV or less, with 1.5 eV or more for holes, were 0.5 eV too low on average. About a fifth of the library was added after this comparison: most of its magnets, ordered alloys and semimetals, every crystal of over 24 atoms, and those with Pr, Nd or a noble gas. Eleven electron barriers with those metals, seven of them Cr's, were then 0.77 eV off, or 0.43 without Cr on BN, which was 2.2 eV too low. Three more were stopped unfinished.", "properties": {"electron barrier": {"bar": "missed, with an error in a change of substrate of 0.63 eV, against a bar of 0.40 and 1.31 for predicting no change", "least_change_taken_as_resolved": "0.65 eV"}, "hole barrier": {"bar": "missed, with an error in a change of substrate of 0.80 eV, against a bar of 0.40 and 1.71 for predicting no change", "least_change_taken_as_resolved": "0.8 eV"}}, "failed": {"a barrier's change between two metals on one substrate": "an error of 0.44 eV, against a bar of 0.40 and 0.38 for predicting no change", "work of separation": "an error in a change of 1.04 J/m², against a bar of 0.45 and 0.54 for predicting no change"}}, "known_limit": "Against measurements of liquid metals on crystals with a gap, this method's works of separation did worse than predicting no change. They are those of ideal, clean faces, and can be many times the measured ones, above all on diamond, SiC and nitrides. Our DFT code often warns that a k-mesh, which is shifted off Γ, lacks the crystal's symmetry. For 107 bulk crystals with that warning, the HSE06 gaps were within 0.1 eV of VASP's. Its effect on the slabs is untested.", "warnings": ["Nothing tests how far the two crystals would react in time, or whether this interface could be grown. Other faces, endings or oxygen contents can give very different values."], "caution": "Some of these results are doubtful; see the notes after them.", "substrate": {"formula": "Ca2ZnN2", "space_group": "I4/mmm", "lattice_lengths_A": [3.563, 3.563, 12.53], "face": "(001)", "cells_in_the_ending": 1, "outer_planes_before_relaxing": "CaN, Zn at 2.0 Å", "on_the_relaxed_bare_face": "each element's outermost atom lies at a depth of 0.0 Å for Ca, 0.2 Å for N and 2.0 Å for Zn", "hse06_gap_eV": 1.6, "r2scan_rvv10_gap_without_spin_orbit_coupling_eV": 0.94, "spin_orbit_coupling_included": true, "bare_ionisation_energy_eV": 2.53, "bare_electron_affinity_eV": 0.93}, "film": {"formula": "Ni2Si", "space_group": "Pnma", "lattice_lengths_A": [4.913, 3.698, 6.996], "face": "(100)", "cells_in_the_ending": 1, "outer_planes_before_relaxing": "Ni, NiSi at 0.7 Å, NiSi at 1.3 Å, Ni at 2.0 Å", "on_the_relaxed_bare_face": "each element's outermost atom lies at a depth of 0.0 Å for Ni and 0.6 Å for Si", "note": "The lattice lengths are the unstrained crystal's, and the bare levels the strained film's.", "bare_work_function_eV": 4.91}, "fit": "1 cell of Ni₂Si(100) on 2 of Ca₂ZnN₂(001), with [010] along [010], in 25.4 Å² and 70 atoms; the film is strained by +1.9% and −3.6% in the plane and +1.4% along its normal", "values": {"electron_barrier_eV": 0.36, "hole_barrier_eV": 1.24, "work_of_separation_J_per_m2": 2.16, "shortest_distance_across_A": 1.83, "interface_dipole_eV": 3.62}, "standard_errors": {"work_of_separation_J_per_m2": 0.05, "interface_dipole_eV": 0.08, "shortest_distance_across_A": 0.01}, "definitions": {"electron_barrier_eV": "The substrate's conduction edge less the Fermi level.", "hole_barrier_eV": "The Fermi level less the substrate's valence edge.", "work_of_separation_J_per_m2": "The energy to part the interface into two relaxed slabs, with the film still strained.", "shortest_distance_across_A": "The shortest distance between an atom of the substrate and one of the film.", "interface_dipole_eV": "How far joining raises the film's levels against the substrate's, from where a common vacuum level puts them.", "standard_errors": "Rough allowances for tied endings, a field in a slab, charge in r²SCAN's bands or a semimetal's gap on the k-mesh. They aren't statistical, and leave out the method's own error."}, "search": ["the learned potential PET-MAD, with D3's dispersion, relaxed 30 placings of 3 pairs of endings, and has a work of separation of 2.53 J/m² for this one", "Ca₂ZnN₂ ends, before relaxing and in one cell of its face, in CaN, Zn at 2.0 Å", "Ni₂Si ends, before relaxing and in one cell of its face, in Ni, NiSi at 0.7 Å, NiSi at 1.3 Å, Ni at 2.0 Å"], "other_endings": ["in the same DFT with Ni₂Si ending in NiSi, NiSi at 0.7 Å, Ni at 1.4 Å, Ni at 1.8 Å, which ranks 0.06 J/m² behind: electron barrier 0.37 eV, hole barrier 1.23 eV, dipole +3.45 eV and work of separation 2.25 J/m², with a bare work function of 4.75 eV for Ni₂Si and Si–N nearest across (its joined cell's furthest atom, of Si, moved 0.52 Å; less sure, for a field in a slab)", "in the same DFT with Ni₂Si ending in Ni, Ni at 0.4 Å, NiSi at 1.1 Å, NiSi at 1.7 Å, which ranks 0.25 J/m² behind: electron barrier 0.70 eV, hole barrier 0.90 eV, dipole +2.98 eV and work of separation 2.04 J/m², with a bare work function of 4.60 eV for Ni₂Si and Ni–N nearest across (its joined cell's furthest atom, of Ni, moved 0.38 Å)", "another pair of endings ties with the first, in this ranking or in the potential's alone, so its values could have come first"], "bonding": "shortest distance across 1.83 Å (Si–N, the film's atom first); contacts within 1.17 times their covalent radii and 0.7 Å of both atoms' shortest: Si–N 3.9 per nm² at 1.83 Å, Ni–N 3.9 per nm² at 1.91 Å, Si–Ca 3.9 per nm² at 2.91 Å, Ni–Ca 11.8 per nm² at 2.91–2.96 Å", "structure": {"cell_A": [[3.563, 0.0, 0.0], [0.0, 7.127, 0.0], [0.0, 0.0, 50.4]], "symbols": "Ca N Zn N Ca Ca N Zn N Ca Ca N Zn N Ca Ca N Zn N Ca Ca N Zn N Ca Ca N Zn N Ca Ca N Zn N Ca Ca N Zn N Ca Ni Ni Si Si Ni Ni Ni Ni Si Si Ni Ni Ni Ni Si Si Ni Ni Ni Ni Si Si Ni Ni Ni Ni Si Si Ni Ni", "substrate_atoms": 40, "positions_from_the_learned_potential_A": [[0.0, 0.0, 7.22], [1.78, 1.78, 7.46], [1.78, 1.78, 9.29], [1.78, 1.78, 11.11], [0.0, 7.13, 11.31], [1.78, 1.78, 13.48], [3.56, 3.56, 13.69], [0.0, 0.0, 15.51], [0.0, 0.0, 17.34], [1.78, 1.78, 17.55], [0.0, 0.0, 19.74], [1.78, 1.78, 19.95], [1.78, 1.78, 21.78], [1.78, 1.78, 23.61], [0.0, 0.0, 23.82], [1.78, 1.79, 25.97], [3.56, 3.56, 26.14], [0.0, 0.04, 28.1], [3.56, 0.01, 29.98], [1.78, 1.87, 30.15], [0.0, 3.56, 7.22], [1.78, 5.35, 7.46], [1.78, 5.35, 9.29], [1.78, 5.34, 11.11], [0.0, 3.56, 11.31], [1.78, 5.34, 13.48], [3.56, 7.13, 13.69], [0.0, 3.56, 15.51], [0.0, 3.56, 17.34], [1.78, 5.34, 17.55], [0.0, 3.56, 19.74], [1.78, 5.34, 19.95], [1.78, 5.34, 21.78], [1.78, 5.34, 23.61], [0.0, 3.56, 23.82], [1.78, 5.34, 25.96], [3.56, 0.01, 26.3], [0.0, 3.56, 27.94], [0.0, 3.62, 29.74], [1.78, 5.32, 29.8], [1.78, 1.05, 43.18], [1.78, 5.61, 42.55], [1.78, 3.3, 42.55], [0.0, 6.94, 42.45], [3.56, 2.03, 41.83], [3.56, 4.44, 41.36], [1.78, 0.38, 40.84], [1.78, 2.89, 40.23], [1.78, 5.21, 40.15], [3.56, 1.61, 39.6], [3.56, 6.42, 39.45], [3.56, 3.94, 38.86], [1.78, 0.88, 38.38], [1.78, 5.51, 37.82], [1.78, 3.21, 37.61], [3.56, 6.77, 37.21], [3.56, 1.95, 37.0], [3.56, 4.47, 36.41], [1.78, 0.27, 35.93], [1.78, 2.8, 35.36], [1.78, 5.16, 35.09], [3.56, 1.51, 34.76], [3.56, 6.38, 34.43], [3.56, 3.94, 34.01], [1.78, 0.67, 33.44], [1.78, 5.54, 32.69], [1.78, 3.21, 32.78], [0.0, 6.77, 31.75], [0.0, 1.86, 32.52], [0.0, 4.09, 31.58]], "relaxed_positions_A": [[0.0, 0.0, 7.22], [1.78, 1.78, 7.46], [1.78, 1.78, 9.29], [1.78, 1.78, 11.11], [0.0, 7.13, 11.31], [1.78, 1.78, 13.48], [3.56, 3.56, 13.69], [0.0, 0.0, 15.51], [0.0, 0.0, 17.34], [1.78, 1.78, 17.55], [0.0, 0.0, 19.74], [1.78, 1.78, 19.95], [1.78, 1.78, 21.78], [1.78, 1.78, 23.61], [0.0, 0.0, 23.82], [1.78, 1.79, 26.0], [3.56, 3.55, 26.13], [-0.0, 0.08, 28.11], [3.56, 0.05, 29.99], [1.78, 1.9, 30.17], [0.0, 3.56, 7.22], [1.78, 5.35, 7.46], [1.78, 5.35, 9.29], [1.78, 5.34, 11.11], [0.0, 3.56, 11.31], [1.78, 5.34, 13.48], [3.56, 7.13, 13.69], [0.0, 3.56, 15.51], [0.0, 3.56, 17.34], [1.78, 5.34, 17.55], [0.0, 3.56, 19.74], [1.78, 5.34, 19.95], [1.78, 5.34, 21.78], [1.78, 5.34, 23.61], [0.0, 3.56, 23.82], [1.78, 5.34, 25.99], [3.56, 0.0, 26.29], [0.0, 3.56, 27.94], [-0.0, 3.67, 29.73], [1.78, 5.34, 29.8], [1.78, 1.05, 43.25], [1.78, 5.6, 42.61], [1.78, 3.29, 42.61], [0.0, 6.94, 42.52], [3.56, 2.03, 41.9], [3.56, 4.44, 41.43], [1.78, 0.37, 40.9], [1.78, 2.88, 40.29], [1.78, 5.21, 40.21], [3.56, 1.61, 39.67], [3.56, 6.42, 39.52], [3.56, 3.94, 38.92], [1.78, 0.88, 38.44], [1.78, 5.51, 37.88], [1.78, 3.21, 37.67], [3.56, 6.77, 37.27], [3.56, 1.95, 37.07], [3.56, 4.5, 36.44], [1.78, 0.22, 35.95], [1.78, 2.78, 35.43], [1.78, 5.11, 35.05], [3.56, 1.49, 34.8], [3.56, 6.36, 34.43], [3.56, 3.86, 34.06], [1.78, 0.7, 33.47], [1.78, 5.57, 32.71], [1.78, 3.22, 32.76], [-0.0, 6.76, 31.77], [-0.0, 1.86, 32.54], [-0.0, 4.12, 31.59]], "largest_force_eV_per_A": 0.019}, "notes_on_the_results": {"warnings": ["The slab of Ca₂ZnN₂ carries a field, by which its levels are put 0.23 eV lower at the interface than in its middle. The values are less sure for that."]}, "run_times": ["structure search with the learned potential PET-MAD and D3 (70 atoms): 154 s on 16 vCPUs (AMD EPYC).", "r²SCAN+rVV10 potentials and edges of a bulk crystal in our DFT code (5 atoms): 7 s on 16 vCPUs (Intel Xeon).", "HSE06 band edges of a bulk crystal in our DFT code (5 atoms): 6 s on 16 vCPUs (AMD EPYC).", "r²SCAN+rVV10 relaxation of a slab in our DFT code, 7 runs (30 to 70 atoms): 47 to 266 s each on 16 vCPUs (AMD EPYC).", "r²SCAN+rVV10 single point of a slab in our DFT code, 7 runs (30 to 70 atoms): 32 to 292 s each on 16 vCPUs (AMD EPYC, Intel Xeon)."]}